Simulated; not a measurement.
{"subject": "Diffusion of P in place of Si, with one Si vacancy, along the (112)[1-10] symmetric tilt boundary of WSi2 (C11b)", "series": ["Vacancies, alone or with a guest, diffusing along the (112)[1-10] symmetric tilt boundary of WSi2 (C11b), in which the moving element changes", "Diffusion of P in place of Si, with one Si vacancy, along grain boundaries of WSi2 (C11b), in which the boundary changes"], "method": "Plane-wave PAW r²SCAN, at a cutoff of 330 eV, with no spin–orbit coupling, zero-point energy, tunnelling or entropy. The periodic cell has 168 sites and one defect, 9.1 Å from its images. Its size is fixed, as are the atoms at its second boundary, 14.1 Å away. The perfect crystal's cell has 81 sites, and meshes that are about as dense. A learned potential proposed the defect's forms and the hops between them, some of several atoms at once, within about 4.5 Å of the boundary. An optimiser of ours then relaxed on r²SCAN's forces the forms that might be lowest, and the forms and saddles of the lowest routes, aiming at 0.03 eV/Å, on 5 k-points and with a Gaussian smearing of 0.25 eV. Those runs had no spin. Hops in which atoms pass from site to site in a ring round the cell, or that take an antisite about half its width from the rest of the defect, were left out. Each relaxed hop was traced from end to end, in steps that move no atom by more than about 1 Å, so a short one may have no points but its ends and its top. No frequencies were calculated. Each energy is a single point on 24 k-points, with a search for lower electronic states, extrapolated from a smearing of 0.15 eV. There the program solves a few k-points and interpolates to the rest, and the search's trials take a coarser mesh. The other methods are such single points on r²SCAN's deciding structures, on 24 k-points, scaled to their own volume of WSi2: PBEsol (330 eV, lengths × 0.9988) and RPBE (330 eV, lengths × 1.011). Lengths, charges and moments are r²SCAN's. A route is a chain of hops that carries P on without end, at least partly along the named direction, and its migration barrier is its highest point over that defect's lowest form. A guest and its vacancy or extra atom travel together, within about half the cell's width, so routes on which they part are left out. Of the host's atoms only Si was sent from site to site, so forms and routes with antisites weren't sought, though any that turned up count. They could raise or lower the barrier. Each migration barrier counts from the lowest state in its own cell, so where the boundary binds the mover it can have a higher one than the crystal and still carry more.", "known_errors": "In random cases without a gap, a second search, twice as hard and on another potential, changed the easiest direction's value by 0.03 eV on average (2% of the mean value), and by over 0.1 eV in 4 of 32, and the other direction's by 0.02 eV on average (1% of the mean value), and by over 0.1 eV in 3 of 32. In tests, mostly of metals' grain boundaries, a new search in a cell of about twice the area changed the easiest direction's value by 0.15 eV on average (8% of the mean value), and by over 0.1 eV in 7 of 12, and the other direction's by 0.13 eV on average (6% of the mean value), and by over 0.1 eV in 3 of 11. One ordered boundary or interface at 0 K isn't a real one, which is more disordered and has many routes. In MoSi2 and WSi2 a defect's energy can converge slowly with the cell's size. So a weak binding's sign may differ at a lower coverage. For Si sites at this twin the two cells' errors mostly cancel, so the perfect crystal's usual cell is kept. ", "lab_check": "Too few measurements could be compared to pass or fail our migration barriers in conducting compounds. The mean error of r²SCAN was 1.56 eV for 3 loosely measured activation energies of guests in films of TiN (205% of their size, with all of ours too high). Such measurements disagree widely, and a film may have open gaps between its grains.", "clean_boundary": {"method": "r²SCAN", "crystal": "C11b", "disorientation_deg": 60.27, "energy_J_m2": 1.663, "excess_volume_A": 0.39, "work_of_separation_J_m2": 3.43, "roomiest_hole_radius_A": 2.3, "roomiest_hole_radius_in_the_bulk_A": 1.74, "repeat_in_coincidence_cells": 1, "found_by": "A search of 8,055 trials on interatomic potentials, ranked by the learned PET-MAD, varied the grains' slide, the boundary's number of atoms and its repeat, at the crystal's composition. r²SCAN relaxed the lowest candidates, and this is the lowest of those that ended soundly, or the simplest that ties with it. Another form lies within 3% of its energy."}, "in_the_perfect_crystal": [{"defect": "P in place of Si, with one Si vacancy", "searched": {"PET-MAD": {"starts": 42, "forms": 12, "paths": 34}, "r²SCAN": {"forms": 10, "paths": 2, "further_tops_looked_at": 5}}, "forms": [{"form": "A", "P": {"neighbours_A": {"W": [2.52, 2.52, 2.52, 2.52, 2.82], "Si": [2.76, 2.76, 2.76, 2.76, 3.23, 3.23, 3.23, 3.23]}, "next_atom_beyond_those_A": 3.93, "Voronoi_volume_A3": 15.2, "from_the_nearest_Si_site_A": 0.23, "Bader_charge_e": -0.8}, "emptiest_Si_site_before_it_was_emptied": {"neighbours_A": {"Si": [2.58, 2.63, 2.63, 2.63, 2.63, 3.21, 3.21, 3.21, 3.21], "W": [2.61, 2.61, 2.61, 2.61, 2.61]}, "next_atom_beyond_those_A": 4.12, "Voronoi_volume_A3": 13.4}, "nearest_atom_to_that_site_now_A": 2.34, "P_to_that_A": 2.34, "over_the_lowest_form_eV": {"r²SCAN": 0.0}}, {"form": "B", "P": {"neighbours_A": {"W": [2.49, 2.6, 2.6, 2.6, 2.71], "Si": [2.61, 2.61, 2.64, 2.76]}, "next_atom_beyond_those_A": 3.05, "Voronoi_volume_A3": 14.8, "from_the_nearest_Si_site_A": 0.14, "Bader_charge_e": -0.74}, "emptiest_Si_site_before_it_was_emptied": {"neighbours_A": {"Si": [2.58, 2.63, 2.63, 2.63, 2.63, 3.21, 3.21, 3.21, 3.21], "W": [2.61, 2.61, 2.61, 2.61, 2.61]}, "next_atom_beyond_those_A": 4.12, "Voronoi_volume_A3": 13.4}, "nearest_atom_to_that_site_now_A": 2.43, "P_to_that_A": 2.5, "over_the_lowest_form_eV": {"r²SCAN": 0.21}}, {"form": "C", "P": {"neighbours_A": {"W": [2.54, 2.54, 2.59, 2.6, 2.63], "Si": [2.59, 2.62, 2.62, 2.7, 2.7]}, "next_atom_beyond_those_A": 3.22, "Voronoi_volume_A3": 13.6, "from_the_nearest_Si_site_A": 0.07, "Bader_charge_e": -0.82}, "emptiest_Si_site_before_it_was_emptied": {"neighbours_A": {"Si": [2.58, 2.63, 2.63, 2.63, 2.63, 3.21, 3.21, 3.21, 3.21], "W": [2.61, 2.61, 2.61, 2.61, 2.61]}, "next_atom_beyond_those_A": 4.12, "Voronoi_volume_A3": 13.4}, "nearest_atom_to_that_site_now_A": 2.43, "P_to_that_A": 3.15, "over_the_lowest_form_eV": {"r²SCAN": 0.23}}, {"form": "D", "P": {"neighbours_A": {"Si": [2.33, 2.33], "W": [2.36, 2.37]}, "next_atom_beyond_those_A": 2.81, "Voronoi_volume_A3": 16.2, "from_the_nearest_Si_site_A": 1.42, "Bader_charge_e": -0.95}, "emptiest_Si_site_before_it_was_emptied": {"neighbours_A": {"Si": [2.58, 2.63, 2.63, 2.63, 2.63, 3.21, 3.21, 3.21, 3.21], "W": [2.61, 2.61, 2.61, 2.61, 2.61]}, "next_atom_beyond_those_A": 4.12, "Voronoi_volume_A3": 13.4}, "nearest_atom_to_that_site_now_A": 1.43, "P_to_that_A": 1.43, "over_the_lowest_form_eV": {"r²SCAN": 0.83}}], "main_hops": [{"hop": 1, "between_forms": ["B", "D"], "atoms_that_move_A": [["P", 1.3]], "P_at_the_top": {"neighbours_A": {"W": [2.34, 2.37, 2.68], "Si": [2.35, 2.44, 2.9]}, "next_atom_beyond_those_A": 3.0, "Voronoi_volume_A3": 16.2, "Bader_charge_e": -0.79}, "top_over_its_two_ends_eV": {"r²SCAN": [0.65, 0.02]}, "top_over_the_lowest_form_eV": {"r²SCAN": 0.85}}, {"hop": 2, "between_forms": ["B", "C"], "atoms_that_move_A": [["Si", 2.38]], "Si_at_the_top": {"neighbours_A": {"W": [2.37, 2.38], "Si": [2.4, 2.4]}, "next_atom_beyond_those_A": 2.86, "Voronoi_volume_A3": 16.4, "Bader_charge_e": 0.09}, "top_over_its_two_ends_eV": {"r²SCAN": [0.77, 0.74]}, "top_over_the_lowest_form_eV": {"r²SCAN": 0.98}}], "lowest_route_in_any_direction": {"hops_in_a_repeat": 12, "repeat_A": 4.54, "highest_hop": 2, "migration_barrier_eV": {"r²SCAN": 0.98, "PBEsol": 0.96, "RPBE": 0.89}}}], "at_the_boundary": [{"defect": "P in place of Si, with one Si vacancy", "searched": {"PET-MAD": {"starts": 96, "forms": 86, "paths": 317}, "r²SCAN": {"forms": 29, "paths": 23, "further_tops_looked_at": 46}}, "forms": [{"form": "A", "P": {"height_A": 0.0, "neighbours_A": {"Si": [2.32], "W": [2.37, 2.38, 2.39, 2.39]}, "next_atom_beyond_those_A": 3.4, "Voronoi_volume_A3": 15.3, "from_the_nearest_Si_site_A": 1.71, "Bader_charge_e": -1.05}, "emptiest_Si_site_before_it_was_emptied": {"height_A": 1.12, "neighbours_A": {"Si": [2.24, 2.44, 2.61, 2.61, 3.0, 3.0], "W": [2.46, 2.56, 2.73, 2.73]}, "next_atom_beyond_those_A": 3.58, "Voronoi_volume_A3": 14.0}, "nearest_atom_to_that_site_now_A": 1.52, "P_to_that_A": 1.71, "host_atoms_well_off_their_sites": 1, "over_the_lowest_form_eV": {"r²SCAN": 0.0}}, {"form": "B", "P": {"height_A": 0.0, "neighbours_A": {"Si": [2.3], "W": [2.39, 2.39, 2.45, 2.45]}, "next_atom_beyond_those_A": 3.42, "Voronoi_volume_A3": 15.6, "from_the_nearest_Si_site_A": 1.45, "Bader_charge_e": -1.02}, "emptiest_Si_site_before_it_was_emptied": {"height_A": 1.12, "neighbours_A": {"Si": [2.24, 2.44, 2.61, 2.61, 3.0, 3.0], "W": [2.46, 2.56, 2.73, 2.73]}, "next_atom_beyond_those_A": 3.58, "Voronoi_volume_A3": 14.0}, "nearest_atom_to_that_site_now_A": 1.45, "P_to_that_A": 1.45, "host_atoms_well_off_their_sites": 2, "over_the_lowest_form_eV": {"r²SCAN": 0.06}}, {"form": "C", "P": {"height_A": 1.07, "neighbours_A": {"Si": [2.2, 2.46, 2.74, 2.74], "W": [2.4, 2.54, 2.62, 2.62]}, "next_atom_beyond_those_A": 3.01, "Voronoi_volume_A3": 13.9, "from_the_nearest_Si_site_A": 0.05}, "emptiest_Si_site_before_it_was_emptied": {"height_A": 1.12, "neighbours_A": {"Si": [2.24, 2.44, 2.61, 2.61, 3.0, 3.0], "W": [2.46, 2.56, 2.73, 2.73]}, "next_atom_beyond_those_A": 3.58, "Voronoi_volume_A3": 14.0}, "nearest_atom_to_that_site_now_A": 1.61, "P_to_that_A": 4.54, "over_the_lowest_form_eV": {"r²SCAN": 0.44}}, {"form": "D", "P": {"height_A": 1.32, "neighbours_A": {"W": [2.56, 2.56, 2.65, 2.7, 2.74], "Si": [2.66, 2.67, 2.69, 2.73]}, "next_atom_beyond_those_A": 3.18, "Voronoi_volume_A3": 15.4, "from_the_nearest_Si_site_A": 0.09}, "emptiest_Si_site_before_it_was_emptied": {"height_A": 1.12, "neighbours_A": {"Si": [2.24, 2.44, 2.61, 2.61, 3.0, 3.0], "W": [2.46, 2.56, 2.73, 2.73]}, "next_atom_beyond_those_A": 3.58, "Voronoi_volume_A3": 14.0}, "nearest_atom_to_that_site_now_A": 1.65, "P_to_that_A": 2.52, "over_the_lowest_form_eV": {"r²SCAN": 0.75}}, {"form": "E", "P": {"height_A": 1.34, "neighbours_A": {"W": [2.53, 2.58, 2.6, 2.68, 2.72], "Si": [2.6, 2.67, 2.69, 2.71, 2.78]}, "next_atom_beyond_those_A": 3.37, "Voronoi_volume_A3": 14.5, "from_the_nearest_Si_site_A": 0.01}, "emptiest_Si_site_before_it_was_emptied": {"height_A": 1.12, "neighbours_A": {"Si": [2.24, 2.44, 2.61, 2.61, 3.0, 3.0], "W": [2.46, 2.56, 2.73, 2.73]}, "next_atom_beyond_those_A": 3.58, "Voronoi_volume_A3": 14.0}, "nearest_atom_to_that_site_now_A": 1.59, "P_to_that_A": 3.95, "over_the_lowest_form_eV": {"r²SCAN": 0.81}}, {"form": "F", "P": {"height_A": 1.33, "neighbours_A": {"W": [2.57, 2.59, 2.64, 2.68, 2.72], "Si": [2.67, 2.67, 2.69, 2.73]}, "next_atom_beyond_those_A": 3.12, "Voronoi_volume_A3": 15.1, "from_the_nearest_Si_site_A": 0.06}, "emptiest_Si_site_before_it_was_emptied": {"height_A": 1.12, "neighbours_A": {"Si": [2.24, 2.44, 2.61, 2.61, 3.0, 3.0], "W": [2.46, 2.56, 2.73, 2.73]}, "next_atom_beyond_those_A": 3.58, "Voronoi_volume_A3": 14.0}, "nearest_atom_to_that_site_now_A": 1.64, "P_to_that_A": 3.55, "host_atoms_well_off_their_sites": 2, "over_the_lowest_form_eV": {"r²SCAN": 1.3}}, {"form": "G", "P": {"height_A": 1.46, "neighbours_A": {"Si": [2.29, 2.56, 2.61, 2.68], "W": [2.49, 2.59, 2.65, 2.71, 2.72]}, "next_atom_beyond_those_A": 3.23, "Voronoi_volume_A3": 14.3, "from_the_nearest_Si_site_A": 0.18}, "emptiest_Si_site_before_it_was_emptied": {"height_A": 1.34, "neighbours_A": {"W": [2.59, 2.64, 2.64, 2.66, 2.76], "Si": [2.6, 2.61, 2.61, 2.68, 2.74]}, "next_atom_beyond_those_A": 3.4, "Voronoi_volume_A3": 14.6}, "nearest_atom_to_that_site_now_A": 1.95, "P_to_that_A": 2.81, "host_atoms_well_off_their_sites": 2, "over_the_lowest_form_eV": {"r²SCAN": 1.91}}, {"form": "H", "P": {"height_A": 0.12, "neighbours_A": {"Si": [2.29, 2.31, 2.38, 2.79], "W": [2.4, 2.44, 2.54, 2.72]}, "next_atom_beyond_those_A": 3.4, "Voronoi_volume_A3": 13.5, "from_the_nearest_Si_site_A": 1.74, "Bader_charge_e": -1.39}, "emptiest_Si_site_before_it_was_emptied": {"height_A": 1.12, "neighbours_A": {"Si": [2.24, 2.44, 2.61, 2.61, 3.0, 3.0], "W": [2.46, 2.56, 2.73, 2.73]}, "next_atom_beyond_those_A": 3.58, "Voronoi_volume_A3": 14.0}, "nearest_atom_to_that_site_now_A": 1.38, "P_to_that_A": 3.92, "host_atoms_well_off_their_sites": 2, "over_the_lowest_form_eV": {"r²SCAN": 2.48}}], "main_hops": [{"hop": 1, "between_forms": ["C", "D"], "atoms_that_move_A": [["P", 2.54], ["Si", 2.48]], "P_at_the_top": {"height_A": 1.33, "neighbours_A": {"W": [2.36, 2.38], "Si": [2.45, 2.5, 2.52]}, "next_atom_beyond_those_A": 2.95, "Voronoi_volume_A3": 16.3, "Bader_charge_e": -0.83}, "top_over_its_two_ends_eV": {"r²SCAN": [1.36, 1.05]}, "top_over_the_lowest_form_eV": {"r²SCAN": 1.8}}, {"hop": 2, "between_forms": ["D", "G"], "atoms_that_move_A": [["Si", 1.92], ["Si", 0.97]], "Si_at_the_top": {"height_A": 0.37, "neighbours_A": {"P": [2.27], "Si": [2.35], "W": [2.47, 2.59, 2.65, 2.95]}, "next_atom_beyond_those_A": 3.33, "Voronoi_volume_A3": 17.1}, "top_over_its_two_ends_eV": {"r²SCAN": [1.19, 0.03]}, "top_over_the_lowest_form_eV": {"r²SCAN": 1.94}}, {"hop": 3, "between_forms": ["F", "G"], "atoms_that_move_A": [["Si", 2.22], ["Si", 1.29]], "Si_at_the_top": {"height_A": 1.31, "neighbours_A": {"Si": [2.35, 2.39, 2.5], "W": [2.45, 2.45, 2.66]}, "next_atom_beyond_those_A": 3.11, "Voronoi_volume_A3": 16.1}, "top_over_its_two_ends_eV": {"r²SCAN": [0.65, 0.03]}, "top_over_the_lowest_form_eV": {"r²SCAN": 1.94}}, {"hop": 4, "between_forms": ["D", "one that isn't listed"], "atoms_that_move_A": [["Si", 2.38], ["Si", 2.37]], "Si_at_the_top": {"height_A": 1.17, "neighbours_A": {"Si": [2.26, 2.41, 2.71], "W": [2.49, 2.52, 2.58], "P": [2.89]}, "next_atom_beyond_those_A": 3.04, "Voronoi_volume_A3": 15.4, "Bader_charge_e": -0.15}, "top_over_the_lowest_form_eV": {"r²SCAN": 2.67}}, {"hop": 5, "between_forms": ["E", "H"], "atoms_that_move_A": [["P", 1.74], ["Si", 1.43]], "P_at_the_top": {"height_A": 0.45, "neighbours_A": {"Si": [2.3, 2.34, 2.58, 2.62], "W": [2.39, 2.41, 2.54]}, "next_atom_beyond_those_A": 3.04, "Voronoi_volume_A3": 14.1, "Bader_charge_e": -1.14}, "top_over_its_two_ends_eV": {"r²SCAN": [1.86, 0.19]}, "top_over_the_lowest_form_eV": {"r²SCAN": 2.67}}], "lowest_route_along_[1-10]": {"hops_in_a_repeat": 8, "repeat_A": {"[1-10]": 4.54, "[11-1]": 0.0}, "highest_hop": 3, "migration_barrier_eV": {"r²SCAN": 1.94, "PBEsol": 2.02, "RPBE": 1.83}}, "lowest_route_along_[11-1]": {"hops_in_a_repeat": 11, "repeat_A": {"[1-10]": 0.0, "[11-1]": 4.51}, "highest_hop": 5, "migration_barrier_eV": {"r²SCAN": 2.67, "PBEsol": 2.81, "RPBE": 2.56}}}], "result": {"in the perfect crystal": {"migration_barrier_eV": {"r²SCAN": 0.98, "PBEsol": 0.96, "RPBE": 0.89}}, "along [1-10]": {"migration_barrier_eV": {"r²SCAN": 1.94, "PBEsol": 2.02, "RPBE": 1.83}}, "along [11-1]": {"migration_barrier_eV": {"r²SCAN": 2.67, "PBEsol": 2.81, "RPBE": 2.56}}, "easiest_top_over_the_lowest_state_in_the_perfect_crystal_eV": {"r²SCAN": 0.06, "PBEsol": -0.02, "RPBE": 0.03}, "easiest_direction_less_the_perfect_crystal_eV": {"r²SCAN": 0.97, "PBEsol": 1.07, "RPBE": 0.95}, "with_the_segregation_energy_counted": {"about": "That difference plus the segregation energy is the change in the activation energy of the flux that this defect carries, while it's dilute and in equilibrium with the perfect crystal. A strongly bound one soon fills its sites, and then gains less. Another defect may carry more."}, "log10_rates": {"about": "The common logarithm of (kT/h) exp(−E/kT), per second, with that migration barrier as E. The prefactor is assumed, and entropies and correlation are left out, so it may be off by a few powers of ten. It's for a defect that is already there.", "at_100_C": {"easiest direction": {"r²SCAN": -13.3, "PBEsol": -14.4, "RPBE": -11.8, "spread": 2.6}, "perfect crystal": {"r²SCAN": -0.3, "PBEsol": -0.1, "RPBE": 0.9, "spread": 1.2}}, "at_400_C": {"easiest direction": {"r²SCAN": -1.4, "PBEsol": -2.0, "RPBE": -0.6, "spread": 1.4}, "perfect crystal": {"r²SCAN": 5.8, "PBEsol": 6.0, "RPBE": 6.5, "spread": 0.7}}}}, "structures": {"of": "P in place of Si, with one Si vacancy, at the boundary, relaxed in r²SCAN", "cell_A": [[9.0838, 0.0, 0.0], [4.5419, 9.0292, 0.0], [0.0, 0.0, 28.2656]], "boundary_at_z_A": 14.13, "symbols": "W W W W Si Si Si Si Si Si Si Si Si Si Si Si Si Si Si Si W W W W W W W W W W W W W W W W W W W W W W W W W W W W W W W W W W W W W W W W W W W W W W W W W W W W Si Si Si Si Si Si Si Si Si Si Si Si Si Si Si Si Si Si Si Si Si Si Si Si Si Si Si Si Si Si Si Si Si Si Si Si Si Si Si Si Si Si Si Si Si Si Si Si Si Si Si Si Si Si Si Si Si Si Si Si Si Si Si Si Si Si Si Si Si Si Si Si Si Si Si Si Si Si Si Si Si Si Si Si Si Si Si Si Si Si Si Si Si Si P", "lowest_form_A": [[1.14, 0.5, 0.0], [5.68, 0.5, 0.0], [5.68, 5.01, 0.0], [10.22, 5.01, 0.0], [3.41, 3.99, 1.12], [1.14, 2.72, 1.34], [1.14, 2.72, 26.92], [3.41, 3.99, 27.15], [7.95, 3.99, 1.12], [5.68, 2.72, 1.34], [5.68, 2.72, 26.92], [7.95, 3.99, 27.15], [7.95, 8.51, 1.12], [5.68, 7.23, 1.34], [5.68, 7.23, 26.92], [7.95, 8.51, 27.15], [12.49, 8.51, 1.12], [10.22, 7.23, 1.34], [10.22, 7.23, 26.92], [12.49, 8.51, 27.15], [3.4, 1.68, 2.22], [1.14, 2.81, 4.12], [3.41, 3.95, 6.14], [1.14, 0.57, 8.1], [3.41, 1.71, 10.07], [1.13, 2.88, 11.96], [3.29, 3.93, 14.14], [1.13, 2.82, 16.27], [3.41, 1.7, 18.19], [1.13, 0.56, 20.17], [3.41, 3.94, 22.13], [1.14, 2.8, 24.14], [3.4, 1.68, 26.04], [7.95, 1.68, 2.22], [5.68, 2.81, 4.12], [7.95, 3.95, 6.14], [5.68, 0.57, 8.06], [7.94, 1.71, 10.07], [5.68, 2.78, 11.96], [8.06, 3.93, 14.14], [5.68, 2.78, 16.3], [7.94, 1.7, 18.19], [5.68, 0.56, 20.21], [7.95, 3.94, 22.13], [5.68, 2.81, 24.14], [7.95, 1.68, 26.04], [7.95, 6.19, 2.23], [5.68, 7.33, 4.12], [7.94, 8.47, 6.14], [5.68, 5.09, 8.09], [7.95, 6.22, 10.07], [5.68, 7.35, 12.02], [8.04, 8.47, 14.15], [5.68, 7.37, 16.23], [7.95, 6.21, 18.19], [5.68, 5.08, 20.17], [7.94, 8.46, 22.13], [5.68, 7.32, 24.14], [7.95, 6.19, 26.04], [12.49, 6.19, 2.23], [10.22, 7.33, 4.12], [12.49, 8.47, 6.14], [10.22, 5.08, 8.05], [12.48, 6.22, 10.07], [10.22, 7.34, 11.94], [12.4, 8.47, 14.15], [10.22, 7.32, 16.34], [12.49, 6.21, 18.19], [10.22, 5.07, 20.21], [12.49, 8.46, 22.13], [10.22, 7.32, 24.15], [12.49, 6.19, 26.04], [1.14, 0.54, 2.79], [3.41, 3.94, 3.58], [3.4, 1.69, 4.79], [1.14, 0.55, 5.47], [1.14, 2.82, 6.76], [3.4, 1.69, 7.46], [3.41, 3.98, 8.77], [1.13, 2.82, 9.42], [1.13, 0.59, 10.79], [3.44, 3.97, 11.42], [3.23, 1.68, 12.81], [1.13, 0.46, 14.48], [3.3, 1.69, 15.46], [3.43, 3.96, 16.84], [1.13, 0.56, 17.5], [1.13, 2.8, 18.83], [3.41, 3.96, 19.5], [3.4, 1.68, 20.81], [1.13, 2.82, 21.5], [1.14, 0.54, 22.8], [3.4, 1.68, 23.48], [3.41, 3.94, 24.69], [1.14, 0.54, 25.48], [5.68, 0.55, 2.78], [7.95, 3.94, 3.58], [7.95, 1.69, 4.79], [5.68, 0.55, 5.46], [5.68, 2.83, 6.75], [7.95, 1.69, 7.46], [7.94, 3.98, 8.77], [5.68, 2.85, 9.39], [5.68, 0.58, 10.62], [7.92, 3.97, 11.42], [8.12, 1.68, 12.81], [5.68, 0.51, 13.01], [5.68, 0.49, 15.25], [8.05, 1.69, 15.46], [7.92, 3.96, 16.84], [5.68, 0.57, 17.64], [5.68, 2.83, 18.88], [7.94, 3.96, 19.5], [7.95, 1.68, 20.81], [5.68, 2.82, 21.51], [5.68, 0.54, 22.81], [7.95, 1.68, 23.48], [7.95, 3.94, 24.69], [5.68, 0.54, 25.48], [5.68, 5.06, 2.79], [7.95, 8.46, 3.58], [7.95, 6.2, 4.79], [5.68, 5.07, 5.47], [5.68, 7.35, 6.77], [7.94, 6.21, 7.46], [7.94, 8.49, 8.78], [5.68, 7.33, 9.45], [5.68, 5.14, 10.83], [7.92, 8.5, 11.46], [7.96, 6.27, 12.77], [5.69, 6.05, 14.13], [7.97, 6.26, 15.5], [7.93, 8.48, 16.83], [5.68, 5.12, 17.44], [5.68, 7.32, 18.81], [7.94, 8.47, 19.5], [7.94, 6.2, 20.81], [5.68, 7.34, 21.49], [5.68, 5.06, 22.79], [7.95, 6.2, 23.48], [7.95, 8.45, 24.69], [5.68, 5.06, 25.48], [10.22, 5.06, 2.78], [12.49, 8.46, 3.58], [12.49, 6.2, 4.79], [10.22, 5.07, 5.45], [10.22, 7.35, 6.75], [12.49, 6.21, 7.46], [12.5, 8.49, 8.78], [10.22, 7.34, 9.41], [10.22, 5.06, 10.6], [12.52, 8.5, 11.46], [12.48, 6.27, 12.77], [10.22, 5.06, 13.01], [10.22, 5.03, 15.26], [12.47, 6.26, 15.49], [12.5, 8.48, 16.83], [10.22, 5.05, 17.66], [10.22, 7.33, 18.86], [12.5, 8.47, 19.5], [12.49, 6.2, 20.81], [10.22, 7.33, 21.51], [10.22, 5.06, 22.81], [12.49, 6.2, 23.48], [12.49, 8.45, 24.69], [10.22, 5.06, 25.48], [5.67, 3.74, 14.13]], "top_of_the_easiest_route_A": [[1.14, 0.5, 0.0], [5.68, 0.5, 0.0], [5.68, 5.01, 0.0], [10.22, 5.01, 0.0], [3.41, 3.99, 1.12], [1.14, 2.72, 1.34], [1.14, 2.72, 26.92], [3.41, 3.99, 27.15], [7.95, 3.99, 1.12], [5.68, 2.72, 1.34], [5.68, 2.72, 26.92], [7.95, 3.99, 27.15], [7.95, 8.51, 1.12], [5.68, 7.23, 1.34], [5.68, 7.23, 26.92], [7.95, 8.51, 27.15], [12.49, 8.51, 1.12], [10.22, 7.23, 1.34], [10.22, 7.23, 26.92], [12.49, 8.51, 27.15], [3.41, 1.68, 2.22], [1.14, 2.8, 4.11], [3.41, 3.93, 6.12], [1.14, 0.55, 8.05], [3.41, 1.68, 10.08], [1.15, 2.79, 11.94], [3.44, 3.97, 14.07], [1.08, 2.87, 16.36], [3.4, 1.71, 18.26], [1.13, 0.57, 20.23], [3.4, 3.96, 22.15], [1.13, 2.81, 24.16], [3.41, 1.68, 26.05], [7.95, 1.68, 2.22], [5.68, 2.8, 4.11], [7.95, 3.93, 6.12], [5.67, 0.55, 8.07], [7.95, 1.69, 10.06], [5.65, 2.84, 11.96], [7.94, 3.97, 14.12], [5.73, 2.9, 16.33], [7.94, 1.7, 18.23], [5.68, 0.57, 20.2], [7.94, 3.95, 22.15], [5.68, 2.81, 24.16], [7.95, 1.68, 26.05], [7.95, 6.19, 2.22], [5.68, 7.32, 4.11], [7.95, 8.45, 6.12], [5.68, 5.06, 8.04], [7.95, 6.19, 10.03], [5.7, 7.32, 11.93], [7.88, 8.42, 14.04], [5.68, 7.36, 16.32], [7.95, 6.24, 18.22], [5.68, 5.09, 20.23], [7.95, 8.47, 22.15], [5.68, 7.33, 24.16], [7.95, 6.2, 26.05], [12.49, 6.19, 2.22], [10.22, 7.32, 4.11], [12.49, 8.45, 6.12], [10.22, 5.06, 8.05], [12.49, 6.2, 10.04], [10.22, 7.29, 11.94], [12.64, 8.4, 14.12], [10.23, 7.31, 16.31], [12.49, 6.22, 18.21], [10.21, 5.09, 20.23], [12.49, 8.47, 22.14], [10.22, 7.33, 24.16], [12.49, 6.2, 26.05], [1.14, 0.54, 2.77], [3.41, 3.94, 3.56], [3.41, 1.68, 4.77], [1.14, 0.54, 5.44], [1.14, 2.81, 6.74], [3.41, 1.67, 7.43], [3.41, 3.95, 8.73], [1.14, 2.8, 9.4], [1.12, 0.53, 10.64], [3.41, 3.99, 11.36], [4.96, 1.83, 14.24], [1.07, 0.46, 13.19], [1.84, 0.74, 15.44], [3.4, 3.87, 16.82], [1.08, 0.57, 17.66], [1.13, 2.84, 18.88], [3.4, 3.98, 19.51], [3.4, 1.7, 20.81], [1.13, 2.83, 21.53], [1.13, 0.55, 22.82], [3.4, 1.69, 23.49], [3.4, 3.95, 24.7], [1.13, 0.55, 25.49], [5.68, 0.54, 2.78], [7.95, 3.94, 3.57], [7.95, 1.68, 4.78], [5.68, 0.54, 5.45], [5.68, 2.81, 6.74], [7.95, 1.67, 7.44], [7.95, 3.94, 8.73], [5.68, 2.78, 9.4], [5.7, 0.56, 10.76], [7.94, 3.93, 11.4], [7.87, 1.7, 12.86], [5.74, -0.38, 14.12], [7.97, 1.72, 15.47], [7.94, 3.98, 16.89], [5.66, 0.61, 17.45], [5.66, 2.82, 18.88], [7.94, 3.98, 19.53], [7.94, 1.69, 20.83], [5.67, 2.83, 21.52], [5.67, 0.56, 22.81], [7.95, 1.69, 23.49], [7.95, 3.95, 24.7], [5.68, 0.55, 25.48], [5.68, 5.05, 2.77], [7.95, 8.45, 3.57], [7.95, 6.19, 4.77], [5.68, 5.05, 5.44], [5.68, 7.33, 6.74], [7.95, 6.19, 7.43], [7.95, 8.47, 8.74], [5.68, 7.32, 9.39], [5.68, 5.06, 10.6], [7.98, 8.43, 11.37], [7.94, 6.24, 12.79], [5.69, 5.03, 13.03], [5.7, 5.06, 15.26], [7.94, 6.29, 15.47], [8.01, 8.51, 16.84], [5.67, 5.1, 17.67], [5.68, 7.35, 18.86], [7.95, 8.49, 19.52], [7.95, 6.22, 20.83], [5.67, 7.35, 21.52], [5.67, 5.07, 22.82], [7.95, 6.21, 23.49], [7.95, 8.46, 24.7], [5.68, 5.06, 25.49], [10.22, 5.05, 2.77], [12.49, 8.45, 3.57], [12.49, 6.19, 4.77], [10.22, 5.05, 5.44], [10.22, 7.33, 6.74], [12.49, 6.19, 7.43], [12.49, 8.47, 8.75], [10.22, 7.34, 9.4], [10.21, 5.08, 10.61], [12.48, 8.47, 11.44], [12.52, 6.24, 12.8], [10.21, 4.99, 13.02], [10.23, 5.03, 15.26], [12.53, 6.25, 15.49], [12.5, 8.51, 16.79], [10.23, 5.1, 17.66], [10.22, 7.37, 18.85], [12.48, 8.49, 19.5], [12.49, 6.21, 20.83], [10.22, 7.35, 21.52], [10.22, 5.07, 22.82], [12.49, 6.21, 23.49], [12.49, 8.46, 24.7], [10.22, 5.06, 25.49], [3.28, 1.73, 12.66]]}, "run_times": ["search for forms and paths on the learned potential PET-MAD, 2 runs (167 atoms): 60 to 2,389 s each on 16 vCPUs (AMD EPYC, AMD EPYC 9755).", "r²SCAN relaxations of forms, paths and saddles in the DFT code, 18 runs (167 atoms): 19 to 214 s each on one H100.", "force constants on the learned potential PET-MAD, from which DFT's optimiser starts, 12 runs (167 atoms): 38 to 455 s each on 8 vCPUs (AMD EPYC, AMD EPYC 9755, Intel Xeon).", "search for forms and paths on the learned potential PET-MAD, 20 runs (80 to 167 atoms): 2 to 1,708 s each on 8 vCPUs (AMD EPYC, AMD EPYC 9755, Intel Xeon).", "r²SCAN single point, with a search for lower electronic states, in the DFT code, 13 runs (167 atoms): 31 to 42 s each on one H100.", "PBEsol stresses of the perfect crystal, for its lattice, in the DFT code (3 atoms): 22 s on 16 vCPUs (AMD EPYC).", "PBEsol single point, with a search for lower electronic states, in the DFT code, 6 runs (167 atoms): 21 to 27 s each on one H100.", "RPBE stresses of the perfect crystal, for its lattice, in the DFT code (3 atoms): 25 s on 16 vCPUs (AMD EPYC).", "RPBE single point, with a search for lower electronic states, in the DFT code, 6 runs (167 atoms): 20 to 36 s each on one H100.", "r²SCAN single point, with a search for lower electronic states, in the DFT code (168 atoms): 41 s on one H200.", "PBEsol single point, with a search for lower electronic states, in the DFT code (168 atoms): 23 s on one H200.", "RPBE single point, with a search for lower electronic states, in the DFT code (168 atoms): 29 s on one H200.", "r²SCAN relaxations of forms, paths and saddles in the DFT code, 6 runs (80 atoms): 109 to 609 s each on 8 vCPUs (AMD EPYC 9755, Intel Xeon 6975P-C).", "r²SCAN single point, with a search for lower electronic states, in the DFT code, 7 runs (80 to 81 atoms): 186 to 323 s each on 8 vCPUs (AMD EPYC, AMD EPYC 9755).", "PBEsol single point, with a search for lower electronic states, in the DFT code, 3 runs (80 to 81 atoms): 87 to 143 s each on 8 vCPUs (AMD EPYC, AMD EPYC 9755).", "RPBE single point, with a search for lower electronic states, in the DFT code, 3 runs (80 to 81 atoms): 119 to 144 s each on 8 vCPUs (AMD EPYC, AMD EPYC 9755)."]}